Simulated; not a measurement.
{"material": "F-43m ScAuSn(110) on Pnma Sb₂S₃(100)", "family": "junctions of semiconductors and insulators", "design": {"substrate": "Sb2S3", "film": "ScAuSn", "fit": 1}, "method": "One abrupt interface between two stoichiometric slabs in vacuum, at 0 K, with the film strained to the substrate. Indices are on the axes of each space group's standard setting. Each crystal was relaxed beforehand in r²SCAN+rVV10 in VASP. The learned potential PET-MAD ranked its faces and endings, and with D3 chose the arrangement, and but for magnetic metals and some other magnets set the film's thinning and inner displacements and each slab's far face, which DFT holds as they are. r²SCAN+rVV10 in our DFT code (PAW, 480 eV, dipole correction) relaxed up to 6 Å on each side of the interface, and the same atoms of each slab alone, for up to three pairs of endings. The values are those of the pair with the highest work of separation less the cost of its two cuts, which is the potential's less what the bare slabs gain in DFT. Band edges are those of the unstrained bulk crystals in HSE06, plus any spin–orbit shift from r²SCAN in VASP, lined up by the atoms' potentials in each slab's middle, and followed to the interface along any field there.", "check_against_measurements": {"summary": "The valence offsets were compared with published measurements on 103 pairs, whatever face was measured, and the conduction offsets on 40, many of them derived from measured gaps. They were 0.91 and 0.93 eV off (root mean square). Half of the valence offsets were within 0.38 eV, but 19 missed by over 1 eV, and the worst by 3.9 eV. Sorted afterwards, those with a face that is said to be made neutral by a partly filled plane, or with a warning of a field, did no better than predicting no change, and those with a gap of over 6 eV were about 1.2 eV off. The work and the dipole are unchecked. About a fifth of the library was added after this comparison: most of its magnets, ordered alloys and semimetals, every crystal of over 24 atoms, and those with Pr, Nd or a noble gas.", "properties": {"valence offset": {"bar": "missed, with a mean error in a change of 0.92 eV, against a bar of 0.35 and 1.76 for predicting no change", "least_change_taken_as_resolved": "0.95 eV"}, "conduction offset": {"bar": "missed, with a mean error in a change of 0.70 eV, against a bar of 0.35 and 1.42 for predicting no change", "least_change_taken_as_resolved": "0.95 eV"}}}, "known_limit": "Our DFT code often warns that a k-mesh, which is shifted off Γ, lacks the crystal's symmetry. For 107 bulk crystals with that warning, the HSE06 gaps were within 0.1 eV of VASP's. Its effect on the slabs is untested.", "warnings": ["Nothing tests how far the two crystals would react in time, or whether this interface could be grown. Other faces, endings or oxygen contents can give very different values."], "caution": "Some of these results are doubtful; see the notes after them.", "substrate": {"formula": "Sb2S3", "space_group": "Pnma", "lattice_lengths_A": [11.443, 3.839, 11.22], "face": "(100)", "cells_in_the_ending": 1, "outer_planes_before_relaxing": "S, SbS at 0.8 Å, SbS at 1.9 Å, SbS at 2.8 Å", "on_the_relaxed_bare_face": "each element's outermost atom lies at a depth of 0.0 Å for S and 0.7 Å for Sb", "hse06_gap_eV": 1.78, "r2scan_rvv10_gap_without_spin_orbit_coupling_eV": 1.47, "spin_orbit_coupling_included": true, "bare_ionisation_energy_eV": 5.79, "bare_electron_affinity_eV": 4.0}, "film": {"formula": "ScAuSn", "space_group": "F-43m", "lattice_lengths_A": [6.45, 6.45, 6.45], "face": "(110)", "cells_in_the_ending": 1, "outer_planes_before_relaxing": "ScAuSn, ScAuSn at 2.3 Å", "on_the_relaxed_bare_face": "each element's outermost atom lies at a depth of 0.0 Å for Sn, 0.4 Å for Au and 0.4 Å for Sc", "note": "The lattice lengths are the unstrained crystal's, and the bare levels the strained film's.", "hse06_gap_eV": 0.16, "r2scan_rvv10_gap_without_spin_orbit_coupling_eV": 0.22, "spin_orbit_coupling_included": true, "bare_ionisation_energy_eV": 4.17, "bare_electron_affinity_eV": 4.01}, "fit": "3 cells of ScAuSn(110) on 2 of Sb₂S₃(100), with [1-1-2] along [010], in 86.1 Å² and 170 atoms; the film is strained by +0.4% and −2.8% in the plane and +1.1% along its normal", "values": {"valence_offset_eV": 0.99, "conduction_offset_eV": -0.64, "work_of_separation_J_per_m2": 1.21, "shortest_distance_across_A": 2.46, "interface_dipole_eV": -0.63, "alignment": "straddling (type I), with the lower conduction edge in ScAuSn and the higher valence edge in ScAuSn"}, "standard_errors": {}, "definitions": {"valence_offset_eV": "The film's valence edge less the substrate's.", "conduction_offset_eV": "The film's conduction edge less the substrate's.", "work_of_separation_J_per_m2": "The energy to part the interface into two relaxed slabs, with the film still strained.", "shortest_distance_across_A": "The shortest distance between an atom of the substrate and one of the film.", "interface_dipole_eV": "How far joining raises the film's levels against the substrate's, from where a common vacuum level puts them."}, "search": ["the learned potential PET-MAD, with D3's dispersion, relaxed 32 placings, and has a work of separation of 1.23 J/m² for this one", "Sb₂S₃ ends, before relaxing and in one cell of its face, in S, SbS at 0.8 Å, SbS at 1.9 Å, SbS at 2.8 Å", "ScAuSn ends, before relaxing and in one cell of its face, in ScAuSn, ScAuSn at 2.3 Å"], "other_endings": [], "bonding": "shortest distance across 2.46 Å (Au–S, the film's atom first); contacts within 1.17 times their covalent radii and 0.7 Å of both atoms' shortest: Au–S 2.3 per nm² at 2.46–2.67 Å, Sn–S 2.3 per nm² at 2.50–2.75 Å, Sc–S 5.8 per nm² at 2.51–2.75 Å, Au–Sb 2.3 per nm² at 2.75–2.82 Å, Sc–Sb 1.2 per nm² at 2.94 Å, Sn–Sb 1.2 per nm² at 3.24 Å", "structure": {"cell_A": [[7.678, 0.0, 0.0], [0.0, 11.22, 0.0], [0.0, 0.0, 60.48]], "symbols": "S Sb S S Sb Sb S S Sb S S Sb S S Sb Sb S S Sb S S Sb S S Sb Sb S S Sb S S Sb S S Sb Sb S S Sb S S Sb S S Sb Sb S S Sb S S Sb S S Sb Sb S S Sb S S Sb S S Sb Sb S S Sb S S Sb S S Sb Sb S S Sb S Sc Au Sn Sc Au Sn Sc Au Sn Sc Au Sn Sc Au Sn Sc Au Sn Sc Au Sn Sc Au Sn Sc Au Sn Sc Au Sn Sc Au Sn Sc Au Sn Sc Au Sn Sc Au Sn Sc Au Sn Sc Au Sn Sc Au Sn Sc Au Sn Sc Au Sn Sc Au Sn Sc Au Sn Sc Au Sn Sc Au Sn Sc Au Sn Sc Au Sn Sc Au Sn Sc Au Sn Sc Au Sn Sc Au Sn Sc Au Sn", "substrate_atoms": 80, "positions_from_the_learned_potential_A": [[0.95, 2.08, 7.75], [2.87, 0.43, 8.44], [2.87, 4.95, 8.49], [0.96, 9.77, 9.56], [0.95, 3.83, 9.67], [2.87, 7.6, 10.42], [2.87, 1.31, 10.71], [0.95, 6.25, 11.46], [0.95, 10.8, 11.8], [2.87, 9.02, 12.47], [0.96, 3.47, 13.48], [2.88, 5.22, 14.13], [2.88, 0.68, 14.4], [0.96, 6.98, 15.25], [0.96, 1.95, 15.49], [2.88, 9.27, 16.15], [2.88, 4.24, 16.39], [0.96, 10.54, 17.24], [0.96, 6.0, 17.51], [2.88, 7.75, 18.17], [0.96, 2.14, 19.2], [2.88, 0.39, 19.85], [2.88, 4.93, 20.12], [0.96, 9.85, 20.97], [0.96, 3.66, 21.22], [2.88, 7.56, 21.87], [2.88, 1.37, 22.12], [0.96, 6.29, 22.96], [0.96, 10.83, 23.24], [2.88, 9.08, 23.89], [1.04, 3.63, 24.99], [2.95, 5.48, 25.59], [2.92, 0.7, 25.97], [0.95, 6.98, 26.79], [0.96, 2.07, 26.87], [2.93, 9.9, 28.1], [3.01, 4.35, 27.91], [1.43, 10.85, 29.89], [1.02, 5.57, 28.86], [2.84, 7.74, 29.61], [4.79, 2.08, 7.75], [6.71, 0.43, 8.44], [6.71, 4.95, 8.49], [4.79, 9.77, 9.56], [4.79, 3.83, 9.67], [6.71, 7.6, 10.42], [6.71, 1.31, 10.71], [4.79, 6.25, 11.46], [4.79, 10.8, 11.8], [6.71, 9.02, 12.47], [4.8, 3.47, 13.48], [6.72, 5.22, 14.13], [6.72, 0.68, 14.4], [4.8, 6.98, 15.25], [4.8, 1.95, 15.49], [6.72, 9.27, 16.15], [6.72, 4.24, 16.39], [4.8, 10.54, 17.24], [4.8, 6.0, 17.51], [6.72, 7.75, 18.17], [4.8, 2.14, 19.2], [6.72, 0.39, 19.85], [6.72, 4.93, 20.12], [4.8, 9.85, 20.97], [4.8, 3.66, 21.22], [6.72, 7.56, 21.87], [6.72, 1.37, 22.12], [4.8, 6.29, 22.96], [4.8, 10.83, 23.24], [6.72, 9.08, 23.89], [4.81, 3.64, 24.92], [6.77, 5.53, 25.6], [6.81, 0.74, 25.81], [4.88, 7.13, 26.7], [4.91, 2.05, 26.81], [5.45, 10.96, 29.12], [6.71, 4.27, 27.92], [4.3, 1.65, 30.31], [4.87, 6.11, 28.99], [6.93, 7.81, 29.85], [2.28, 3.11, 52.37], [2.36, 0.28, 52.43], [7.52, 4.98, 52.73], [6.04, 3.12, 50.19], [0.91, 4.1, 50.17], [0.95, 1.3, 50.18], [2.2, 3.13, 47.87], [2.22, 0.33, 47.87], [7.36, 5.02, 47.87], [0.92, 6.87, 45.56], [0.94, 4.07, 45.56], [0.96, 1.28, 45.56], [2.2, 3.13, 43.26], [4.78, 4.07, 43.26], [7.36, 5.02, 43.26], [6.04, 3.13, 40.95], [0.94, 4.07, 40.95], [3.52, 5.02, 40.95], [2.2, 3.13, 38.64], [2.22, 0.33, 38.64], [7.36, 5.02, 38.64], [6.04, 3.13, 36.34], [0.94, 4.07, 36.34], [0.96, 1.28, 36.34], [2.19, 3.17, 34.0], [2.21, 0.38, 33.96], [7.36, 5.0, 33.98], [5.89, 3.17, 31.62], [0.9, 4.15, 31.63], [0.82, 1.43, 31.72], [4.84, 6.85, 52.37], [4.92, 4.02, 52.43], [2.4, 8.72, 52.73], [0.92, 6.86, 50.19], [3.47, 7.84, 50.17], [3.51, 5.04, 50.18], [4.76, 6.87, 47.87], [4.78, 4.07, 47.87], [2.24, 8.76, 47.87], [3.48, 10.61, 45.56], [3.5, 7.81, 45.56], [3.52, 5.02, 45.56], [4.76, 6.87, 43.26], [7.34, 7.81, 43.26], [2.24, 8.76, 43.26], [0.92, 6.87, 40.95], [3.5, 7.81, 40.95], [6.08, 8.76, 40.95], [4.76, 6.87, 38.64], [4.78, 4.07, 38.64], [2.24, 8.76, 38.64], [0.92, 6.87, 36.34], [3.5, 7.81, 36.34], [3.52, 5.02, 36.34], [4.78, 6.8, 34.13], [4.78, 4.04, 34.06], [2.22, 8.82, 34.06], [0.89, 6.91, 31.58], [3.49, 7.75, 31.98], [3.54, 4.98, 31.73], [7.4, 10.59, 52.37], [7.48, 7.76, 52.43], [4.96, 1.24, 52.73], [3.48, 10.6, 50.19], [6.03, 0.36, 50.17], [6.07, 8.78, 50.18], [7.32, 10.61, 47.87], [7.34, 7.81, 47.87], [4.8, 1.28, 47.87], [6.04, 3.13, 45.56], [6.06, 0.33, 45.56], [6.08, 8.76, 45.56], [7.32, 10.61, 43.26], [2.22, 0.33, 43.26], [4.8, 1.28, 43.26], [3.48, 10.61, 40.95], [6.06, 0.33, 40.95], [0.96, 1.28, 40.95], [7.32, 10.61, 38.64], [7.34, 7.81, 38.64], [4.8, 1.28, 38.64], [3.48, 10.61, 36.34], [6.06, 0.33, 36.34], [6.08, 8.76, 36.34], [7.36, 10.59, 34.11], [7.36, 7.78, 34.03], [4.77, 1.28, 34.1], [3.36, 10.7, 31.46], [6.09, 0.29, 31.94], [5.93, 8.8, 31.92]], "relaxed_positions_A": [[0.95, 2.08, 7.75], [2.87, 0.43, 8.44], [2.87, 4.95, 8.49], [0.96, 9.77, 9.56], [0.95, 3.83, 9.67], [2.87, 7.6, 10.42], [2.87, 1.31, 10.71], [0.95, 6.25, 11.46], [0.95, 10.8, 11.8], [2.87, 9.02, 12.47], [0.96, 3.47, 13.48], [2.88, 5.22, 14.13], [2.88, 0.68, 14.4], [0.96, 6.98, 15.25], [0.96, 1.95, 15.49], [2.88, 9.27, 16.15], [2.88, 4.24, 16.39], [0.96, 10.54, 17.24], [0.96, 6.0, 17.51], [2.88, 7.75, 18.17], [0.96, 2.14, 19.2], [2.88, 0.39, 19.85], [2.88, 4.93, 20.12], [0.96, 9.85, 20.97], [0.96, 3.66, 21.22], [2.88, 7.56, 21.87], [2.88, 1.37, 22.12], [0.96, 6.29, 22.96], [0.96, 10.83, 23.24], [2.88, 9.08, 23.89], [0.87, 3.63, 25.0], [2.56, 5.49, 25.69], [2.78, 0.64, 25.94], [0.81, 7.03, 26.78], [0.87, 2.03, 26.86], [3.05, 9.87, 28.19], [2.86, 4.31, 28.0], [1.51, 10.92, 29.85], [0.84, 5.27, 29.16], [2.79, 7.81, 29.68], [4.79, 2.08, 7.75], [6.71, 0.43, 8.44], [6.71, 4.95, 8.49], [4.79, 9.77, 9.56], [4.79, 3.83, 9.67], [6.71, 7.6, 10.42], [6.71, 1.31, 10.71], [4.79, 6.25, 11.46], [4.79, 10.8, 11.8], [6.71, 9.02, 12.47], [4.8, 3.47, 13.48], [6.72, 5.22, 14.13], [6.72, 0.68, 14.4], [4.8, 6.98, 15.25], [4.8, 1.95, 15.49], [6.72, 9.27, 16.15], [6.72, 4.24, 16.39], [4.8, 10.54, 17.24], [4.8, 6.0, 17.51], [6.72, 7.75, 18.17], [4.8, 2.14, 19.2], [6.72, 0.39, 19.85], [6.72, 4.93, 20.12], [4.8, 9.85, 20.97], [4.8, 3.66, 21.22], [6.72, 7.56, 21.87], [6.72, 1.37, 22.12], [4.8, 6.29, 22.96], [4.8, 10.83, 23.24], [6.72, 9.08, 23.89], [4.67, 3.63, 24.93], [6.63, 5.73, 25.74], [6.72, 0.66, 25.84], [4.77, 7.26, 26.75], [4.77, 2.08, 26.7], [5.66, 10.97, 29.26], [6.58, 4.25, 28.04], [4.4, 1.64, 30.37], [4.76, 6.22, 29.03], [6.85, 7.93, 29.85], [2.33, 3.16, 52.42], [2.41, 0.34, 52.48], [7.56, 5.03, 52.78], [6.08, 3.17, 50.23], [0.96, 4.15, 50.22], [1.0, 1.35, 50.22], [2.25, 3.18, 47.91], [2.26, 0.38, 47.91], [7.41, 5.07, 47.92], [0.97, 6.92, 45.61], [0.98, 4.12, 45.61], [1.01, 1.33, 45.61], [2.25, 3.18, 43.3], [4.82, 4.12, 43.3], [7.41, 5.07, 43.3], [6.09, 3.18, 41.0], [0.98, 4.12, 40.99], [3.57, 5.07, 41.0], [2.25, 3.18, 38.69], [2.26, 0.38, 38.69], [7.41, 5.07, 38.69], [6.09, 3.18, 36.38], [0.98, 4.12, 36.38], [1.01, 1.33, 36.38], [2.26, 3.22, 34.04], [2.25, 0.43, 34.02], [7.42, 5.07, 34.02], [5.94, 3.28, 31.62], [0.91, 4.19, 31.69], [0.88, 1.5, 31.83], [4.89, 6.9, 52.42], [4.96, 4.08, 52.48], [2.44, 8.77, 52.78], [0.97, 6.91, 50.23], [3.52, 7.89, 50.22], [3.56, 5.09, 50.22], [4.81, 6.92, 47.91], [4.82, 4.12, 47.91], [2.29, 8.81, 47.92], [3.53, 10.66, 45.61], [3.54, 7.86, 45.61], [3.57, 5.07, 45.61], [4.81, 6.92, 43.3], [7.38, 7.86, 43.3], [2.29, 8.81, 43.3], [0.97, 6.92, 41.0], [3.54, 7.86, 40.99], [6.13, 8.81, 41.0], [4.81, 6.92, 38.69], [4.82, 4.12, 38.69], [2.29, 8.81, 38.69], [0.97, 6.92, 36.38], [3.54, 7.86, 36.38], [3.57, 5.07, 36.38], [4.8, 6.86, 34.16], [4.86, 4.09, 34.1], [2.24, 8.87, 34.14], [0.9, 7.04, 31.52], [3.49, 7.83, 32.04], [3.58, 5.04, 31.8], [7.45, 10.64, 52.42], [7.52, 7.82, 52.48], [5.0, 1.29, 52.78], [3.52, 10.65, 50.23], [6.08, 0.41, 50.22], [6.12, 8.83, 50.22], [7.36, 10.66, 47.91], [7.38, 7.86, 47.91], [4.85, 1.33, 47.92], [6.09, 3.18, 45.61], [6.1, 0.38, 45.61], [6.13, 8.81, 45.61], [7.36, 10.66, 43.3], [2.26, 0.38, 43.3], [4.85, 1.33, 43.3], [3.53, 10.66, 41.0], [6.1, 0.38, 40.99], [1.01, 1.33, 41.0], [7.36, 10.66, 38.69], [7.38, 7.86, 38.69], [4.85, 1.33, 38.69], [3.53, 10.66, 36.38], [6.1, 0.38, 36.38], [6.13, 8.81, 36.38], [7.4, 10.65, 34.12], [7.39, 7.85, 34.06], [4.81, 1.32, 34.15], [3.36, 10.71, 31.52], [6.12, 0.37, 31.97], [5.91, 8.85, 31.97]], "largest_force_eV_per_A": 0.171}, "notes_on_the_results": {"warnings": ["The joined cell has next to no gap in r²SCAN, so the offsets depend on how the states there are filled.", "The joined cell has rearranged, moving an atom of S in Sb₂S₃ by 2.9 Å, and another search could end elsewhere.", "The crystals have begun to react or mix, and the values include that. These atoms have lost at least half of their shortest bonds to their own crystal, and are bonded to the other: 2 S of Sb₂S₃ (from Sb to Sc) and 1 Sb of Sb₂S₃ (from S to Au)."]}, "run_times": ["structure search with the learned potential PET-MAD and D3 (170 atoms): 325 s on 16 vCPUs (AMD EPYC).", "r²SCAN+rVV10 potentials and edges of a bulk crystal in our DFT code, 2 runs (3 to 20 atoms): 4 to 6 s each on 16 vCPUs (AMD EPYC).", "HSE06 band edges of a bulk crystal in our DFT code, 2 runs (3 to 20 atoms): 10 to 18 s each on 16 vCPUs (AMD EPYC).", "r²SCAN+rVV10 relaxation of a slab in our DFT code, 3 runs (80 to 170 atoms): 48 to 963 s each on 16 vCPUs (AMD EPYC).", "r²SCAN+rVV10 single point of a slab in our DFT code, 3 runs (80 to 170 atoms): 61 to 312 s each on 16 vCPUs (AMD EPYC, Intel Xeon)."]}